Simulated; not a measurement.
{"material": "Cmcm ZrSi₂(021) on P-3m1 Mg₃Sb₂(10-11)", "family": "metals on semiconductors and insulators", "design": {"substrate": "Mg3Sb2", "film": "ZrSi2", "fit": 1}, "method": "One abrupt interface between two stoichiometric slabs in vacuum, at 0 K, with the film strained to the substrate. Indices are on the axes of each space group's standard setting. Each crystal was relaxed beforehand in r²SCAN+rVV10 in VASP. The learned potential PET-MAD ranked its faces and endings, and with D3 chose the arrangement, and but for magnetic metals and some other magnets set the film's thinning and inner displacements and each slab's far face, which DFT holds as they are. r²SCAN+rVV10 in our DFT code (PAW, 480 eV, dipole correction) relaxed up to 6 Å on each side of the interface, and the same atoms of each slab alone, for up to three pairs of endings. The values are those of the pair with the highest work of separation less the cost of its two cuts, which is the potential's less what the bare slabs gain in DFT. Band edges are those of the unstrained bulk crystals in HSE06, plus any spin–orbit shift from r²SCAN in VASP, lined up by the atoms' potentials in each slab's middle, and followed to the interface along any field there.", "check_against_measurements": {"summary": "The barriers were compared with published measurements on 249 pairs, whatever face was measured and with a pair's two barriers related by its measured gap, and were 0.45 eV off for electrons and 0.53 for holes (root mean square), with the largest misses on wide gaps. Their differences between two substrates under one metal beat predicting none, though for electrons only narrowly without the gaps of over 5 eV, but those between two metals on one substrate didn't: they were 0.44 eV off against 0.38, though 70% of those measured at 0.2 eV or more had the right sign. The works were compared with those of 62 pairs, mostly from liquid drops on ceramics or glass and then raised by 28% (the median by which the solid metals' calculated surface energies exceed their liquids' measured surface tensions), and were 0.76 J/m² too high on average, most of all on nitrides, SiC and diamond, and their differences were worse than predicting none (1.04 against 0.54 J/m²). The dipole is unchecked. Where two metals' barriers were calculated to differ by 0.65 eV or more, the measured difference was typically a third of that, so a ranking of metals is the calculation's, and may not hold in real contacts. The 25 electron barriers that were calculated at 0.6 eV or less, with 1.5 eV or more for holes, were 0.5 eV too low on average. About a fifth of the library was added after this comparison: most of its magnets, ordered alloys and semimetals, every crystal of over 24 atoms, and those with Pr, Nd or a noble gas. Eleven electron barriers with those metals, seven of them Cr's, were then 0.77 eV off, or 0.43 without Cr on BN, which was 2.2 eV too low. Three more were stopped unfinished.", "properties": {"electron barrier": {"bar": "missed, with an error in a change of substrate of 0.63 eV, against a bar of 0.40 and 1.31 for predicting no change", "least_change_taken_as_resolved": "0.65 eV"}, "hole barrier": {"bar": "missed, with an error in a change of substrate of 0.80 eV, against a bar of 0.40 and 1.71 for predicting no change", "least_change_taken_as_resolved": "0.8 eV"}}, "failed": {"a barrier's change between two metals on one substrate": "an error of 0.44 eV, against a bar of 0.40 and 0.38 for predicting no change", "work of separation": "an error in a change of 1.04 J/m², against a bar of 0.45 and 0.54 for predicting no change"}}, "known_limit": "Against measurements of liquid metals on crystals with a gap, this method's works of separation did worse than predicting no change. They are those of ideal, clean faces, and can be many times the measured ones, above all on diamond, SiC and nitrides.", "warnings": ["Nothing tests how far the two crystals would react in time, or whether this interface could be grown. Other faces, endings or oxygen contents can give very different values."], "caution": "Some of these results are doubtful; see the notes after them.", "substrate": {"formula": "Mg3Sb2", "space_group": "P-3m1", "lattice_lengths_A": [4.559, 4.559, 7.203], "face": "(10-11)", "cells_in_the_ending": 1, "outer_planes_before_relaxing": "Mg, Sb at 0.7 Å, Mg at 1.0 Å, Sb at 1.4 Å", "on_the_relaxed_bare_face": "each element's outermost atom lies at a depth of 0.0 Å for Mg and 0.4 Å for Sb", "hse06_gap_eV": 0.52, "r2scan_rvv10_gap_without_spin_orbit_coupling_eV": 0.54, "spin_orbit_coupling_included": true, "bare_ionisation_energy_eV": 3.73, "bare_electron_affinity_eV": 3.22}, "film": {"formula": "ZrSi2", "space_group": "Cmcm", "lattice_lengths_A": [3.682, 14.811, 3.664], "face": "(021)", "cells_in_the_ending": 1, "outer_planes_before_relaxing": "Si, Si at 0.3 Å, Zr₂ at 1.2 Å, Si at 2.0 Å", "on_the_relaxed_bare_face": "each element's outermost atom lies at a depth of 0.0 Å for Si and 1.1 Å for Zr", "note": "The lattice lengths are the unstrained crystal's, and the bare levels the strained film's.", "bare_work_function_eV": 4.88}, "fit": "5 cells of ZrSi₂(021) on 4 of Mg₃Sb₂(10-11), with [11-2] along [2-1-1-3], in 149.8 Å² and 260 atoms; the film is strained by +1.1% and −2.5% in the plane and +0.8% along its normal", "values": {"electron_barrier_eV": 0.33, "hole_barrier_eV": 0.19, "work_of_separation_J_per_m2": 0.83, "shortest_distance_across_A": 2.53, "interface_dipole_eV": 1.33}, "standard_errors": {}, "definitions": {"electron_barrier_eV": "The substrate's conduction edge less the Fermi level.", "hole_barrier_eV": "The Fermi level less the substrate's valence edge.", "work_of_separation_J_per_m2": "The energy to part the interface into two relaxed slabs, with the film still strained.", "shortest_distance_across_A": "The shortest distance between an atom of the substrate and one of the film.", "interface_dipole_eV": "How far joining raises the film's levels against the substrate's, from where a common vacuum level puts them."}, "search": ["the learned potential PET-MAD, with D3's dispersion, relaxed 32 placings, and has a work of separation of 0.97 J/m² for this one", "Mg₃Sb₂ ends, before relaxing and in one cell of its face, in Mg, Sb at 0.7 Å, Mg at 1.0 Å, Sb at 1.4 Å", "ZrSi₂ ends, before relaxing and in one cell of its face, in Si, Si at 0.3 Å, Zr₂ at 1.2 Å, Si at 2.0 Å"], "other_endings": [], "bonding": "shortest distance across 2.53 Å (Si–Mg, the film's atom first); contacts within 1.17 times their covalent radii and 0.7 Å of both atoms' shortest: Si–Mg 6.0 per nm² at 2.53–2.89 Å, Si–Sb 2.7 per nm² at 2.67–2.84 Å, Zr–Mg 2.7 per nm² at 2.94–3.21 Å, Zr–Sb 2.0 per nm² at 3.29–3.58 Å", "structure": {"cell_A": [[2.28, 8.214, 0.0], [-15.957, 8.214, 0.0], [0.0, 0.0, 50.4]], "symbols": "Mg Sb Mg Sb Mg Mg Sb Mg Sb Mg Mg Sb Mg Sb Mg Mg Sb Mg Sb Mg Mg Sb Mg Sb Mg Mg Sb Mg Sb Mg Mg Sb Mg Sb Mg Mg Sb Mg Sb Mg Mg Sb Mg Sb Mg Mg Sb Mg Sb Mg Mg Sb Mg Sb Mg Mg Sb Mg Sb Mg Mg Sb Mg Sb Mg Mg Sb Mg Sb Mg Mg Sb Mg Sb Mg Mg Sb Mg Sb Mg Mg Sb Mg Sb Mg Mg Sb Mg Sb Mg Mg Sb Mg Sb Mg Mg Sb Mg Sb Mg Mg Sb Mg Sb Mg Mg Sb Mg Sb Mg Mg Sb Mg Sb Mg Mg Sb Mg Sb Mg Mg Sb Mg Sb Mg Mg Sb Mg Sb Mg Mg Sb Mg Sb Mg Mg Sb Mg Sb Mg Si Si Zr Zr Si Si Si Si Zr Zr Si Si Si Si Zr Zr Si Si Si Si Zr Zr Si Si Si Si Zr Zr Si Si Si Si Zr Zr Si Si Si Si Zr Zr Si Si Si Si Zr Zr Si Si Si Si Zr Zr Si Si Si Si Zr Zr Si Si Si Si Zr Zr Si Si Si Si Zr Zr Si Si Si Si Zr Zr Si Si Si Si Zr Zr Si Si Si Si Zr Zr Si Si Si Si Zr Zr Si Si Si Si Zr Zr Si Si Si Si Zr Zr Si Si Si Si Zr Zr Si Si Si Si Zr Zr Si Si", "substrate_atoms": 140, "positions_from_the_learned_potential_A": [[-11.4, 9.75, 7.04], [-9.12, 11.29, 7.41], [-11.4, 13.34, 8.09], [-11.4, 7.11, 8.05], [-9.12, 8.59, 8.89], [-9.12, 11.55, 10.24], [-11.4, 13.1, 10.96], [-11.39, 7.0, 11.17], [-9.12, 9.01, 11.67], [-11.4, 10.52, 12.34], [-11.4, 13.47, 13.73], [-11.4, 6.77, 14.4], [-9.12, 8.84, 14.76], [-11.4, 10.91, 15.13], [-9.12, 12.42, 15.8], [-11.4, 7.15, 17.19], [-9.12, 8.67, 17.86], [-11.4, 10.74, 18.23], [-9.12, 12.8, 18.59], [-11.4, 14.32, 19.27], [-9.12, 9.05, 20.65], [-11.4, 10.56, 21.32], [-9.12, 12.63, 21.69], [-11.4, 14.7, 22.06], [-11.4, 8.0, 22.73], [-11.4, 10.95, 24.11], [-9.16, 12.47, 24.78], [-11.38, 14.61, 24.92], [-11.44, 8.34, 25.53], [-9.15, 9.86, 26.12], [-9.15, 13.02, 27.56], [-11.4, 14.24, 29.06], [-10.83, 7.68, 29.48], [-8.89, 10.37, 28.85], [-11.42, 11.4, 29.07], [-6.84, 9.75, 7.04], [-4.56, 11.29, 7.41], [-9.12, 5.12, 8.09], [-6.84, 7.11, 8.05], [-4.56, 8.59, 8.89], [-4.56, 11.55, 10.24], [-9.12, 4.88, 10.96], [-6.83, 7.0, 11.17], [-4.56, 9.01, 11.67], [-6.84, 10.52, 12.34], [-9.12, 5.25, 13.73], [-6.84, 6.77, 14.4], [-4.56, 8.84, 14.76], [-6.84, 10.91, 15.13], [-6.84, 4.21, 15.8], [-6.84, 7.15, 17.19], [-4.56, 8.67, 17.86], [-6.84, 10.74, 18.23], [-6.84, 4.59, 18.59], [-9.12, 6.1, 19.27], [-4.56, 9.05, 20.65], [-6.84, 10.56, 21.32], [-6.84, 4.42, 21.69], [-9.12, 6.49, 22.06], [-6.84, 8.0, 22.73], [-6.84, 10.95, 24.11], [-6.83, 4.24, 24.8], [-9.13, 6.29, 25.08], [-6.82, 8.43, 25.51], [-4.55, 9.89, 26.2], [-6.77, 4.61, 27.56], [-9.03, 6.17, 27.94], [-6.87, 8.09, 28.67], [-4.56, 10.24, 29.18], [-6.78, 12.06, 29.58], [-0.0, 1.53, 7.04], [-13.68, 11.29, 7.41], [-0.0, 5.12, 8.09], [-13.68, 15.33, 8.05], [-13.68, 8.59, 8.89], [-13.68, 11.55, 10.24], [-0.0, 4.88, 10.96], [-13.67, 15.21, 11.17], [-13.68, 9.01, 11.67], [0.0, 2.31, 12.34], [-0.0, 5.25, 13.73], [-13.68, 14.98, 14.4], [-13.68, 8.84, 14.76], [-0.0, 2.69, 15.13], [-13.68, 12.42, 15.8], [-13.68, 15.37, 17.19], [-13.68, 8.67, 17.86], [0.0, 2.52, 18.23], [-13.68, 12.8, 18.59], [0.0, 6.1, 19.27], [-13.68, 9.05, 20.65], [0.0, 2.35, 21.32], [-13.68, 12.63, 21.69], [-0.0, 6.49, 22.06], [-13.68, 16.22, 22.73], [-0.0, 2.73, 24.11], [-13.64, 12.51, 24.88], [-0.02, 6.32, 25.12], [-15.91, 8.34, 25.53], [-13.67, 9.9, 26.13], [-13.76, 12.94, 27.68], [-0.08, 6.32, 28.06], [2.19, 8.04, 28.76], [-13.95, 10.12, 28.95], [-0.28, 3.94, 29.41], [-2.28, 9.75, 7.04], [-2.28, 3.07, 7.41], [-4.56, 5.12, 8.09], [-2.28, 7.11, 8.05], [-0.0, 8.59, 8.89], [-2.28, 3.33, 10.24], [-4.56, 4.88, 10.96], [-2.28, 7.0, 11.17], [-0.0, 9.01, 11.67], [-2.28, 10.52, 12.34], [-4.56, 5.25, 13.73], [-2.28, 6.77, 14.4], [0.0, 8.84, 14.76], [-4.56, 2.69, 15.13], [-2.28, 4.21, 15.8], [-2.28, 7.15, 17.19], [0.0, 8.67, 17.86], [-4.56, 2.52, 18.23], [-2.28, 4.59, 18.59], [-4.56, 6.1, 19.27], [-0.0, 9.05, 20.65], [-4.56, 2.35, 21.32], [-2.28, 4.42, 21.69], [-4.56, 6.49, 22.06], [-2.28, 8.0, 22.73], [-4.56, 2.73, 24.11], [-2.28, 4.21, 24.75], [-4.57, 6.38, 25.08], [-2.29, 8.4, 25.52], [-2.26, 1.63, 26.18], [-2.35, 4.73, 27.46], [-4.59, 6.25, 28.14], [-2.28, 8.04, 29.22], [-2.2, 2.0, 29.03], [-4.42, 3.76, 29.63], [-1.83, 8.94, 43.36], [-2.3, 4.17, 42.91], [-1.07, 6.51, 42.27], [-1.67, 1.51, 42.12], [-0.39, 3.95, 41.39], [-1.92, 8.77, 41.03], [-3.17, 2.5, 40.08], [-1.57, 5.57, 39.67], [-0.3, 7.98, 38.99], [-0.87, 3.02, 38.73], [-2.8, 7.08, 38.05], [-3.46, 1.97, 37.72], [-2.43, 3.9, 36.74], [-0.82, 7.0, 36.41], [-1.81, 1.2, 35.71], [-3.31, 6.1, 35.45], [-2.04, 8.52, 34.83], [-2.67, 3.37, 34.41], [-1.68, 5.3, 33.41], [-0.01, 8.48, 33.0], [-1.07, 2.73, 32.29], [-2.55, 7.57, 32.34], [-1.38, 9.91, 31.51], [-2.08, 5.24, 31.06], [1.36, 7.3, 43.36], [-15.06, 10.74, 42.91], [-13.84, 13.08, 42.27], [-14.43, 8.08, 42.12], [-13.15, 10.52, 41.39], [1.28, 7.13, 41.03], [0.02, 0.86, 40.08], [-14.33, 12.14, 39.67], [-13.07, 14.55, 38.99], [-13.64, 9.59, 38.73], [0.4, 5.44, 38.05], [-0.27, 0.32, 37.72], [-15.2, 10.48, 36.74], [-13.58, 13.57, 36.41], [-14.6, 7.78, 35.69], [-0.13, 4.46, 35.46], [1.14, 6.86, 34.74], [0.47, 1.79, 34.37], [-14.43, 11.98, 33.47], [-12.85, 15.05, 33.03], [-13.84, 9.3, 32.37], [0.6, 5.91, 32.09], [1.91, 8.28, 31.49], [-14.43, 11.67, 31.12], [-11.4, 13.87, 43.36], [-11.87, 9.1, 42.91], [-10.65, 11.44, 42.27], [-11.24, 6.44, 42.12], [-9.96, 8.88, 41.39], [-11.49, 13.7, 41.03], [-12.75, 7.43, 40.08], [-11.14, 10.5, 39.67], [-9.88, 12.91, 38.99], [-10.45, 7.95, 38.73], [-12.37, 12.01, 38.05], [-13.03, 6.89, 37.72], [-12.01, 8.83, 36.74], [-10.39, 11.93, 36.41], [-11.4, 6.14, 35.7], [-12.89, 11.04, 35.46], [-11.62, 13.45, 34.77], [-12.3, 8.37, 34.41], [-11.21, 10.33, 33.48], [-9.61, 13.38, 33.07], [-10.58, 7.67, 32.49], [-12.08, 12.5, 32.19], [-10.81, 14.94, 31.6], [-11.41, 9.93, 31.19], [-8.21, 12.23, 43.36], [-8.68, 7.46, 42.91], [-7.46, 9.8, 42.27], [-8.05, 4.79, 42.12], [-6.77, 7.23, 41.39], [-8.3, 12.06, 41.03], [-9.55, 5.78, 40.08], [-7.95, 8.85, 39.67], [-6.69, 11.26, 38.99], [-7.26, 6.3, 38.73], [-9.18, 10.37, 38.05], [-9.84, 5.25, 37.72], [-8.82, 7.19, 36.74], [-7.2, 10.29, 36.41], [-8.21, 4.48, 35.71], [-9.68, 9.38, 35.46], [-8.41, 11.79, 34.76], [-9.03, 6.69, 34.41], [-8.02, 8.65, 33.42], [-6.44, 11.74, 33.02], [-7.38, 5.99, 32.37], [-8.9, 10.87, 32.09], [-9.96, 5.15, 31.63], [-8.27, 8.34, 31.09], [-5.02, 10.58, 43.36], [-5.49, 5.82, 42.91], [-4.26, 8.16, 42.27], [-4.86, 3.15, 42.12], [-3.58, 5.59, 41.39], [-5.11, 10.42, 41.03], [-6.36, 4.14, 40.08], [-4.76, 7.21, 39.67], [-3.49, 9.62, 38.99], [-4.07, 4.66, 38.73], [-5.99, 8.72, 38.05], [-6.65, 3.61, 37.72], [-5.62, 5.55, 36.74], [-4.01, 8.65, 36.41], [-5.02, 2.86, 35.72], [-6.5, 7.75, 35.47], [-5.25, 10.15, 34.74], [-5.92, 5.06, 34.42], [-4.91, 6.97, 33.42], [-3.29, 10.08, 33.13], [-4.24, 4.33, 32.53], [-5.71, 9.15, 32.07], [-4.38, 11.63, 31.57], [-4.8, 6.64, 31.0]], "relaxed_positions_A": [[-11.4, 9.75, 7.04], [-9.12, 11.29, 7.41], [-11.4, 13.34, 8.09], [-11.4, 7.11, 8.05], [-9.12, 8.59, 8.89], [-9.12, 11.55, 10.24], [-11.4, 13.1, 10.96], [-11.39, 7.0, 11.17], [-9.12, 9.01, 11.67], [-11.4, 10.52, 12.34], [-11.4, 13.47, 13.73], [-11.4, 6.77, 14.4], [-9.12, 8.84, 14.76], [-11.4, 10.91, 15.13], [-9.12, 12.42, 15.8], [-11.4, 7.15, 17.19], [-9.12, 8.67, 17.86], [-11.4, 10.74, 18.23], [-9.12, 12.8, 18.59], [-11.4, 14.32, 19.27], [-9.12, 9.05, 20.65], [-11.4, 10.56, 21.32], [-9.12, 12.63, 21.69], [-11.4, 14.7, 22.06], [-11.4, 8.0, 22.73], [-11.4, 10.95, 24.11], [-9.17, 12.46, 24.79], [-11.39, 14.61, 24.93], [-11.44, 8.35, 25.52], [-9.14, 9.86, 26.12], [-9.17, 13.1, 27.57], [-11.44, 14.24, 29.11], [-10.5, 8.03, 29.4], [-8.82, 10.46, 28.81], [-11.37, 11.41, 29.12], [-6.84, 9.75, 7.04], [-4.56, 11.29, 7.41], [-9.12, 5.12, 8.09], [-6.84, 7.11, 8.05], [-4.56, 8.59, 8.89], [-4.56, 11.55, 10.24], [-9.12, 4.88, 10.96], [-6.83, 7.0, 11.17], [-4.56, 9.01, 11.67], [-6.84, 10.52, 12.34], [-9.12, 5.25, 13.73], [-6.84, 6.77, 14.4], [-4.56, 8.84, 14.76], [-6.84, 10.91, 15.13], [-6.84, 4.21, 15.8], [-6.84, 7.15, 17.19], [-4.56, 8.67, 17.86], [-6.84, 10.74, 18.23], [-6.84, 4.59, 18.59], [-9.12, 6.1, 19.27], [-4.56, 9.05, 20.65], [-6.84, 10.56, 21.32], [-6.84, 4.42, 21.69], [-9.12, 6.49, 22.06], [-6.84, 8.0, 22.73], [-6.84, 10.95, 24.11], [-6.82, 4.23, 24.82], [-9.11, 6.29, 25.08], [-6.8, 8.44, 25.48], [-4.54, 9.88, 26.22], [-6.75, 4.61, 27.59], [-9.01, 6.16, 27.93], [-6.93, 8.16, 28.58], [-4.55, 10.21, 29.25], [-6.71, 12.09, 29.63], [-0.0, 1.53, 7.04], [-13.68, 11.29, 7.41], [-0.0, 5.12, 8.09], [-13.68, 15.33, 8.05], [-13.68, 8.59, 8.89], [-13.68, 11.55, 10.24], [-0.0, 4.88, 10.96], [-13.67, 15.21, 11.17], [-13.68, 9.01, 11.67], [0.0, 2.31, 12.34], [0.0, 5.25, 13.73], [-13.68, 14.98, 14.4], [-13.68, 8.84, 14.76], [0.0, 2.69, 15.13], [-13.68, 12.42, 15.8], [-13.68, 15.37, 17.19], [-13.68, 8.67, 17.86], [0.0, 2.52, 18.23], [-13.68, 12.8, 18.59], [0.0, 6.1, 19.27], [-13.68, 9.05, 20.65], [0.0, 2.35, 21.32], [-13.68, 12.63, 21.69], [0.0, 6.49, 22.06], [-13.68, 16.22, 22.73], [0.0, 2.73, 24.11], [-13.64, 12.49, 24.96], [-0.02, 6.29, 25.12], [-15.89, 8.34, 25.51], [-13.67, 9.89, 26.18], [-13.77, 12.9, 27.8], [-0.09, 6.32, 28.05], [2.17, 7.99, 28.84], [-13.88, 10.03, 29.06], [-0.33, 3.98, 29.48], [-2.28, 9.75, 7.04], [-2.28, 3.07, 7.41], [-4.56, 5.12, 8.09], [-2.28, 7.11, 8.05], [-0.0, 8.59, 8.89], [-2.28, 3.33, 10.24], [-4.56, 4.88, 10.96], [-2.28, 7.0, 11.17], [0.0, 9.01, 11.67], [-2.28, 10.52, 12.34], [-4.56, 5.25, 13.73], [-2.28, 6.77, 14.4], [0.0, 8.84, 14.76], [-4.56, 2.69, 15.13], [-2.28, 4.21, 15.8], [-2.28, 7.15, 17.19], [0.0, 8.67, 17.86], [-4.56, 2.52, 18.23], [-2.28, 4.59, 18.59], [-4.56, 6.1, 19.27], [0.0, 9.05, 20.65], [-4.56, 2.35, 21.32], [-2.28, 4.42, 21.69], [-4.56, 6.49, 22.06], [-2.28, 8.0, 22.73], [-4.56, 2.73, 24.11], [-2.29, 4.2, 24.76], [-4.58, 6.39, 25.09], [-2.29, 8.4, 25.5], [-2.25, 1.59, 26.2], [-2.36, 4.73, 27.47], [-4.59, 6.29, 28.22], [-2.17, 7.98, 29.36], [-2.17, 2.02, 29.02], [-4.39, 3.78, 29.69], [-1.84, 8.91, 43.41], [-2.31, 4.15, 42.95], [-1.08, 6.49, 42.32], [-1.68, 1.48, 42.17], [-0.4, 3.92, 41.44], [-1.92, 8.75, 41.08], [-3.18, 2.47, 40.13], [-1.58, 5.54, 39.72], [-0.31, 7.95, 39.04], [-0.88, 2.99, 38.78], [-2.8, 7.06, 38.1], [-3.47, 1.94, 37.77], [-2.44, 3.88, 36.79], [-0.83, 6.98, 36.45], [-1.82, 1.19, 35.76], [-3.32, 6.07, 35.48], [-2.04, 8.51, 34.87], [-2.67, 3.36, 34.46], [-1.69, 5.26, 33.43], [-0.02, 8.48, 33.05], [-1.06, 2.72, 32.34], [-2.57, 7.56, 32.41], [-1.38, 9.9, 31.55], [-2.11, 5.21, 31.11], [1.36, 7.27, 43.41], [-15.07, 10.72, 42.95], [-13.85, 13.06, 42.32], [-14.44, 8.06, 42.17], [-13.16, 10.49, 41.44], [1.27, 7.1, 41.08], [0.01, 0.83, 40.13], [-14.34, 12.11, 39.72], [-13.08, 14.53, 39.04], [-13.65, 9.56, 38.78], [0.39, 5.41, 38.1], [-0.27, 0.3, 37.77], [-15.21, 10.45, 36.79], [-13.59, 13.55, 36.45], [-14.6, 7.77, 35.75], [-0.13, 4.42, 35.5], [1.13, 6.84, 34.79], [0.47, 1.77, 34.42], [-14.47, 11.92, 33.49], [-12.84, 15.03, 33.06], [-13.84, 9.31, 32.44], [0.61, 5.89, 32.16], [1.91, 8.26, 31.55], [-14.44, 11.66, 31.14], [-11.41, 13.84, 43.41], [-11.88, 9.08, 42.95], [-10.66, 11.42, 42.32], [-11.25, 6.41, 42.17], [-9.97, 8.85, 41.44], [-11.5, 13.68, 41.08], [-12.75, 7.4, 40.13], [-11.15, 10.47, 39.72], [-9.89, 12.88, 39.04], [-10.46, 7.92, 38.78], [-12.38, 11.98, 38.1], [-13.04, 6.87, 37.77], [-12.02, 8.81, 36.79], [-10.4, 11.91, 36.45], [-11.4, 6.12, 35.74], [-12.9, 11.0, 35.48], [-11.63, 13.43, 34.81], [-12.29, 8.35, 34.45], [-11.23, 10.27, 33.5], [-9.62, 13.39, 33.06], [-10.59, 7.69, 32.48], [-12.12, 12.48, 32.24], [-10.81, 14.94, 31.61], [-11.44, 9.91, 31.21], [-8.22, 12.2, 43.41], [-8.69, 7.43, 42.95], [-7.46, 9.77, 42.32], [-8.06, 4.77, 42.17], [-6.78, 7.21, 41.44], [-8.31, 12.03, 41.08], [-9.56, 5.76, 40.13], [-7.96, 8.83, 39.72], [-6.69, 11.24, 39.04], [-7.27, 6.28, 38.78], [-9.19, 10.34, 38.1], [-9.85, 5.23, 37.77], [-8.82, 7.16, 36.79], [-7.21, 10.26, 36.45], [-8.22, 4.47, 35.76], [-9.7, 9.35, 35.49], [-8.43, 11.77, 34.79], [-9.05, 6.69, 34.46], [-8.05, 8.61, 33.42], [-6.45, 11.71, 33.07], [-7.4, 5.99, 32.43], [-8.92, 10.84, 32.14], [-9.93, 5.1, 31.69], [-8.24, 8.3, 31.11], [-5.03, 10.56, 43.41], [-5.5, 5.79, 42.95], [-4.27, 8.13, 42.32], [-4.87, 3.13, 42.17], [-3.59, 5.56, 41.44], [-5.12, 10.39, 41.08], [-6.37, 4.12, 40.13], [-4.77, 7.19, 39.72], [-3.5, 9.6, 39.04], [-4.07, 4.64, 38.78], [-6.0, 8.7, 38.1], [-6.66, 3.58, 37.77], [-5.63, 5.52, 36.79], [-4.02, 8.62, 36.45], [-5.03, 2.84, 35.76], [-6.52, 7.71, 35.5], [-5.24, 10.13, 34.78], [-5.93, 5.05, 34.47], [-4.93, 6.92, 33.45], [-3.29, 10.08, 33.16], [-4.24, 4.33, 32.57], [-5.73, 9.12, 32.12], [-4.39, 11.62, 31.6], [-4.81, 6.64, 31.04]], "largest_force_eV_per_A": 0.021}, "notes_on_the_results": {"warnings": ["The joined cell has rearranged, moving an atom of Mg in Mg₃Sb₂ by 1.2 Å, and another search could end elsewhere."]}, "run_times": ["structure search with the learned potential PET-MAD and D3 (260 atoms): 424 s on 16 vCPUs (AMD EPYC).", "r²SCAN+rVV10 potentials and edges of a bulk crystal in our DFT code (5 atoms): 9 s on 16 vCPUs (AMD EPYC).", "HSE06 band edges of a bulk crystal in our DFT code (5 atoms): 8 s on 16 vCPUs (AMD EPYC).", "r²SCAN+rVV10 relaxation of a slab in our DFT code, 3 runs (120 to 260 atoms): 138 to 2,651 s each on 16 vCPUs (Intel Xeon).", "r²SCAN+rVV10 single point of a slab in our DFT code, 3 runs (120 to 260 atoms): 61 to 603 s each on 16 vCPUs (AMD EPYC, Intel Xeon)."]}